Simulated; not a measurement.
{"series": "Adsorption of trimethylsilyl compounds, Me3SiX, on Si₀.₅Ge₀.₅(100), with OH on each dimer's Si and H on its Ge, on alternate sides of the row", "what_changes": "the group X", "about": "These values are gathered from the members' own records, and the series may have further members that aren't given here. A pair of members is compared in the methods that have both. The methods disagree on it if two put it in opposite orders, each by more than any stated margin, and it's otherwise too close to tell if one is within that margin. Signs are counted likewise. A percentage is null where the mean size is within the margin. Agreement between methods doesn't show that they're right.", "quantities": [{"quantity": "adsorption energy, in eV", "methods_and_checks": ["Plane-wave PAW DFT, with one adsorbate in a periodic slab's cell. A learned potential proposed the poses, r²SCAN+rVV10 relaxed the best, and the other functionals took its lowest structure, which they relaxed again on metals and left as it was elsewhere, so another form may be lower in them. Each value is for the lowest structure found in which the adsorbate stays whole, counted from the clean slab and the free adsorbate, and is negative for binding. A member that reacted in every start, or in effect in its lowest structure, is missing. Reactions weren't searched for and no barrier was calculated, so a member with no remark on a lower product may be only metastable too. Members can also differ in their cell, as each one's coverage shows, and unlike surfaces in their slab's thickness and in how fully they're ended."], "members": [{"member": "SiHMe3", "note": "0.8 per nm²; no bond to the surface; the search also met a lower product of a reaction, at -0.81 eV in r²SCAN+rVV10; its class is unchecked against measurements", "r²SCAN+rVV10": -0.42, "rev-vdW-DF2": -0.36, "RPBE-D3": -0.4, "HSE06-D3": -0.46, "ωB97M-V": -0.45}, {"member": "SiMe4", "note": "0.8 per nm²; no bond to the surface; its class is unchecked against measurements", "r²SCAN+rVV10": -0.44, "rev-vdW-DF2": -0.38, "RPBE-D3": -0.43, "HSE06-D3": -0.48, "ωB97M-V": -0.46}, {"member": "SiMe3Cl", "note": "0.8 per nm²; hydrogen-bonded; its class is unchecked against measurements", "r²SCAN+rVV10": -0.53, "rev-vdW-DF2": -0.52, "RPBE-D3": -0.5, "HSE06-D3": -0.63, "ωB97M-V": -0.56}, {"member": "SiMe3(NMe2)", "note": "0.8 per nm²; hydrogen-bonded; its class is unchecked against measurements", "r²SCAN+rVV10": -0.86, "rev-vdW-DF2": -0.83, "RPBE-D3": -0.83, "HSE06-D3": -0.9, "ωB97M-V": -0.83}, {"member": "SiMe3(NHSiMe3)", "note": "0.8 per nm²; hydrogen-bonded; its class is unchecked against measurements", "r²SCAN+rVV10": -0.83, "rev-vdW-DF2": -0.79, "RPBE-D3": -0.79, "HSE06-D3": -0.93, "ωB97M-V": -0.83}], "agreement": {"margin": 0.05, "all methods": {"on_each_member's_sign": {"agree": 5, "disagree": 0}, "on_each_pair's_order": {"agree": 8, "disagree": 0, "too_close_to_tell": 2}}, "rev-vdW-DF2 against r²SCAN+rVV10": {"on_each_member's_sign": {"agree": 5, "disagree": 0}, "on_each_pair's_order": {"agree": 8, "disagree": 0, "too_close_to_tell": 2}, "mean_difference": 0.04, "mean_absolute_difference_as_percent_of_the_mean_size": 6.5, "mean_absolute_difference_in_changes_between_members_as_percent_of_their_mean_size": 10.2}, "RPBE-D3 against r²SCAN+rVV10": {"on_each_member's_sign": {"agree": 5, "disagree": 0}, "on_each_pair's_order": {"agree": 8, "disagree": 0, "too_close_to_tell": 2}, "mean_difference": 0.026, "mean_absolute_difference_as_percent_of_the_mean_size": 4.2, "mean_absolute_difference_in_changes_between_members_as_percent_of_their_mean_size": 5.5}, "HSE06-D3 against r²SCAN+rVV10": {"on_each_member's_sign": {"agree": 5, "disagree": 0}, "on_each_pair's_order": {"agree": 8, "disagree": 0, "too_close_to_tell": 2}, "mean_difference": -0.064, "mean_absolute_difference_as_percent_of_the_mean_size": 10.4, "mean_absolute_difference_in_changes_between_members_as_percent_of_their_mean_size": 14.2}, "ωB97M-V against r²SCAN+rVV10": {"on_each_member's_sign": {"agree": 5, "disagree": 0}, "on_each_pair's_order": {"agree": 8, "disagree": 0, "too_close_to_tell": 2}, "mean_difference": -0.01, "mean_absolute_difference_as_percent_of_the_mean_size": 3.6, "mean_absolute_difference_in_changes_between_members_as_percent_of_their_mean_size": 11.8}}}]}